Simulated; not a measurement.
{"film": "amorphous Sn–Zn oxide (Sn:Zn = 1:2)", "defect": "an oxygen vacancy", "series": "Oxygen vacancies in amorphous Sn–Zn oxide (Sn:Zn = 1:2), from site to site", "method": "Plane-wave PAW DFT in our DFT code, at the one k-point (¼, ¼, ¼) and at the film's own fixed lattice. r²SCAN found the structures, with the middle of a smooth cutoff at 330 eV in the searches and then at 540 eV. HSE06, DD-PBE0 and HISS are single points at those structures, at 510 eV. DD-PBE0 has 1/ε∞ = 0.269 of exact exchange, by the film's calculated ε∞, and HISS is a double range-separated hybrid. An even number of electrons was relaxed without spin, and then tested for a lower magnetic state in r²SCAN, but in the hybrids only at saddles with a narrow gap. \"HSE06, relaxed\" is no single point, but has each structure converged again in HSE06. At each charge DFT relaxed starting structures about the site, and for a full shell that stayed there a learned potential proposed more. The lowest form at the site was taken, which needn't be the lowest in the cell. Where hops were searched, it then settled, step by step, into any lower minimum that it reaches with its electrons kept, either over less than 0.2 eV or, if that minimum is no hop away, by a way no higher than its lowest hop. Values are for the settled form unless they say otherwise. A vacancy lies at that O site of the perfect film which is left over when all O are matched to those by the least movement, so it can move while trapped electrons stay on some of the same metals. An ionised one often settles at another site, and its main level then includes that move. Annealing, which wasn't done, would let an ionised one find lower sites and the glass close up further about it, and so raise its levels. Where no other start held two electrons, some moved metals or an O by 1 to 3 Å to make room for them, and how fast such a form arises is unknown. A hop moves an O or H by over 1.5 Å to another site, or changes what an H is bonded to. It keeps any trapped electrons at every minimum and saddle on its way, and in r²SCAN has a barrier back of at least 0.15 eV. Its barrier is r²SCAN's highest saddle over the start, with no zero-point energy or correction for images. Where it has several, those within 0.1 eV of that one were tested too, and some lower ones, as where its prefactor is large. Its rate adds the waiting time over any of them that lengthens the wait by a quarter or more in some method. An untested one may still be the slowest. A rate is along that one way, and counts no time in any minimum but the start. A hop's end may fall further. A single hop may be undone, so these aren't the activation energies of diffusion. Climbing-image nudged elastic bands (NEBs) ran towards the likeliest neighbouring minima. A saddle was sought at each hump, and any that converged was relaxed down both sides, until saddles, or NEBs with no hump, joined the two ends, or a few rounds had run. The lowest hops found are given, with each sort of end in turn. Rates are from harmonic transition-state theory with quantum modes and no thermal expansion, times Skodje and Truhlar's tunnelling factor for a parabolic barrier. A prefactor is one saddle's rate divided by exp(−barrier/kT), so it includes the zero-point energy, which the barrier leaves out. Every method's rate has r²SCAN's prefactor, in which any other mode within 15 cm⁻¹ of zero counts as 15. The modes are the whole cell's, at the lower cutoff. Structures and charges are r²SCAN's. A metal counts as bonded to O and to H within 2.6 and 2.35 Å for Sn and 2.5 and 2.25 Å for Zn. A bond to O is broken or made if it passes that by 0.15 Å on both sides. Coordinates are in Å from the O, the vacant site, the H or the middle of two H.", "film's_making": "The film is modelled by 6 cubic and periodic cells of 154 atoms, with no surface and no hydrogen of their own. They're fully oxidised (Sn at +4, Zn at +2), so no cation dopes them, and they have no carriers. A learned potential cooled each from a melt, at 30 K/ps from 1,900 to 700 K, at no pressure. Its cations began mixed at random, and cells so small can't show whether they would separate. 1 more of this film's cells was dropped for beginning to crystallise. r²SCAN relaxed the cells to zero pressure, though a cube keeps a shear stress, mostly of 1 to 2 GPa, and aged them: it put a vacancy (neutral, and +2) or a proton at each O, or a hydride beside each metal atom, relaxed, undid that and relaxed again, and kept forms that were over 0.04 eV lower with no O–O or metal–metal bond. A wider search can still find lower ones. A sputtered or ALD film isn't made so, and its structure may differ.", "known_errors": "A random sample of defects was repeated, across some tens of amorphous oxides of In or Sn with various other cations. At the same structures, 55 r²SCAN barriers differed in VASP by 0.04 eV (root mean square; 5% of their mean). Against the RPA at the same structures, 227 barriers differed by 14% of their mean in r²SCAN, 8% in HSE06, 7% in DD-PBE0 and 18% in HISS (root mean squares). On average r²SCAN's were 7% lower, and HISS's 7% higher. The following tests are of the same methods in amorphous In–Ga–Zn oxides, and not in this film. At 34 sites r²SCAN's search was repeated with twice the effort and another seed. Of their 50 lowest barriers, 37 stayed within 0.05 eV. The rest moved by a median of 24%, and three several-fold, mostly as the defect began in another form. At the full cutoff and with opposite finite differences, 12 hops' r²SCAN prefactors moved by 0.08 of a decade (root mean square; 20%), but the harmonic approximation itself wasn't tested. Converged again in cells eight times as large, in r²SCAN at the lower cutoff, 61 barriers moved by 0.10 eV (root mean square; 12% of their mean), and most where the defect rearranges the film widely. Nine more had saddles whose filled level lay over r²SCAN's conduction edge or within 0.3 eV of it, and at least four of those ionised. Even with their electrons kept at the defect, the nine fell by 25% on average (17% in HSE06 at those structures), and two by over 75%. ", "lab_check": "Nothing that this method gives for defects in this film has been checked against measurements. Against six measured amorphous oxides with Sn or Mg, HSE06's gaps were on average 31% too narrow, and HISS's and DD-PBE0's 12 and 15% off (root mean squares). What follows is of the same method in oxides of In, Ga and Zn alone. We found no measured barrier or rate that is known to be this defect's, so these values are unchecked. Models of films' anneals and transistors' drift that were built on like calculations have missed their tests against measurements.", "cell": {"atoms": "Sn22 Zn44 O88", "side_Å": 12.39, "film's_density_g/cm³": 5.98}, "site": "cell 2, site 151 (Sn2Zn), an O that was chosen at random, apart from its cell's others, but its defect then led to a lower form of the cell, in which it needn't be a typical one", "charges": [{"charge": "+2", "start": {"vacant_O_site_in_the_perfect_film,_which_isn't_the_chosen_one": {"its_metals_(and_how_many_O_each_has)": "Zn at 1.90 Å (4 O), Zn at 1.91 Å (4 O), Zn at 1.92 Å (4 O), Zn at 2.28 Å (5 O)", "Bader_charge_e": -1.28, "electron's_potential_energy_over_the_mean_at_O_eV": 0.4}}, "search": "31 relaxations at neighbouring places, 93 NEBs and 98 saddles", "hops": [{"hop": "the vacancy moves", "saddles_on_the_way": 2, "at_the_highest": "a rearrangement on the way", "film's_change": {"furthest_move": "O by 1.61 Å", "move_over_0.5_Å": "3 O and 1 Zn", "bonds_broken": "1 Sn–O and 4 Zn–O", "bonds_made": "1 Sn–O and 3 Zn–O"}, "saddle": {"its_unstable_mode_moves_most": "O", "moving_O's_metals": "Zn at 1.94 Å (4 O), Zn at 1.96 Å (4 O), Zn at 2.03 Å (4 O)", "atoms_within_3.5_Å_of_the_moving_O_xyz": "O 0.00 0.00 0.00; Zn -1.09 -0.34 1.57; Zn 1.81 0.72 0.16; Zn 0.23 -1.05 -1.73; O 1.94 -0.03 -1.84; Zn -0.32 2.59 -1.09; O -2.19 1.35 1.64; Zn 1.30 -1.99 1.97; O 0.22 -0.65 3.07; Zn -3.10 0.99 -0.06; O -1.25 -0.97 -3.04; O 3.41 -0.49 0.33", "imaginary_wavenumber_cm⁻¹": 96}, "end": {"metals_about_the_emptied_site": "Zn4"}, "end_over_the_start_eV": {"r²SCAN": 0.58, "HSE06": 0.61, "DD-PBE0": 0.6, "HISS": 0.57, "HSE06, relaxed": 0.62}, "barrier_eV": {"r²SCAN": 0.76, "HSE06": 0.81, "DD-PBE0": 0.81, "HISS": 0.81, "HSE06, relaxed": 0.81}, "barrier's_range_across_methods": {"eV": 0.05, "percent_of_their_mean": 7}, "zero-point_change_eV": 0.02, "rates": {"100 °C": {"prefactor_THz": 0.4, "log10_of_the_rate_per_second": {"r²SCAN": 1.3, "HSE06": 0.7, "DD-PBE0": 0.7, "HISS": 0.6, "HSE06, relaxed": 0.7}, "range_in_decades": 0.7}, "250 °C": {"prefactor_THz": 0.45, "log10_of_the_rate_per_second": {"r²SCAN": 4.3, "HSE06": 3.9, "DD-PBE0": 3.9, "HISS": 3.8, "HSE06, relaxed": 3.9}, "range_in_decades": 0.5}, "400 °C": {"prefactor_THz": 0.46, "log10_of_the_rate_per_second": {"r²SCAN": 6.0, "HSE06": 5.6, "DD-PBE0": 5.6, "HISS": 5.6, "HSE06, relaxed": 5.6}, "range_in_decades": 0.4}}}, {"hop": "the vacancy moves", "saddles_on_the_way": 2, "at_the_highest": "a rearrangement on the way", "film's_change": {"furthest_move": "O by 1.66 Å", "move_over_0.5_Å": "3 O and 5 Zn", "bonds_broken": "8 Zn–O", "bonds_made": "6 Zn–O"}, "saddle": {"its_unstable_mode_moves_most": "Zn", "moving_O's_metals": "Zn at 1.88 Å (4 O), Zn at 1.91 Å (4 O), Zn at 2.04 Å (4 O)", "atoms_within_3.5_Å_of_the_moving_O_xyz": "O 0.00 0.00 0.00; Zn 1.68 0.31 0.79; Zn -0.64 1.75 -0.42; Zn -0.41 -1.80 -0.88; O -0.65 -2.32 1.08; Zn -1.24 -0.86 2.18; O 0.35 2.72 -1.72; O -2.64 1.80 -0.54; O 2.89 -1.24 0.85; O 2.09 1.93 1.76; O -1.79 -1.75 -2.32; O -0.53 3.23 1.00; O -2.51 0.63 2.27", "imaginary_wavenumber_cm⁻¹": 81}, "end": {"metals_about_the_emptied_site": "SnZn3"}, "end_over_the_start_eV": {"r²SCAN": 0.54, "HSE06": 0.53, "DD-PBE0": 0.5, "HISS": 0.31, "HSE06, relaxed": 0.53}, "barrier_eV": {"r²SCAN": 0.76, "HSE06": 0.82, "DD-PBE0": 0.82, "HISS": 0.81, "HSE06, relaxed": 0.82}, "barrier's_range_across_methods": {"eV": 0.06, "percent_of_their_mean": 7}, "zero-point_change_eV": 0.02, "rates": {"100 °C": {"prefactor_THz": 1.7, "log10_of_the_rate_per_second": {"r²SCAN": 1.9, "HSE06": 1.1, "DD-PBE0": 1.1, "HISS": 1.3, "HSE06, relaxed": 1.2}, "range_in_decades": 0.8}, "250 °C": {"prefactor_THz": 1.9, "log10_of_the_rate_per_second": {"r²SCAN": 4.9, "HSE06": 4.4, "DD-PBE0": 4.4, "HISS": 4.5, "HSE06, relaxed": 4.4}, "range_in_decades": 0.6}, "400 °C": {"prefactor_THz": 2.0, "log10_of_the_rate_per_second": {"r²SCAN": 6.6, "HSE06": 6.2, "DD-PBE0": 6.2, "HISS": 6.2, "HSE06, relaxed": 6.2}, "range_in_decades": 0.4}}}, {"hop": "the vacancy moves", "saddles_on_the_way": 6, "at_the_highest": "a rearrangement on the way", "film's_change": {"furthest_move": "O by 2.03 Å", "move_over_0.5_Å": "9 O, 7 Zn and 2 Sn", "bonds_broken": "2 Sn–O and 10 Zn–O", "bonds_made": "3 Sn–O and 10 Zn–O"}, "saddle": {"its_unstable_mode_moves_most": "O", "moving_O's_metals": "Zn at 1.89 Å (4 O), Zn at 2.02 Å (5 O), Zn at 2.12 Å (4 O)", "atoms_within_3.5_Å_of_the_moving_O_xyz": "O 0.00 0.00 0.00; Zn 0.24 1.88 0.11; Zn -1.33 -0.56 1.42; Zn -0.06 -1.95 -0.82; O -0.88 -2.51 0.81; O -2.75 -0.58 -0.03; Sn -2.15 0.05 -1.88; Sn 2.63 0.14 1.27; O 2.97 0.43 -0.64; Zn 2.18 -0.50 -2.12; O 1.96 2.18 1.13; O -1.10 1.37 2.69; O 1.69 -2.35 -1.40; O 0.51 2.70 -1.80; O -1.35 -1.85 -2.37; O -2.41 1.99 -1.11", "imaginary_wavenumber_cm⁻¹": 153}, "end": {"metals_about_the_emptied_site": "SnZn2"}, "end_over_the_start_eV": {"r²SCAN": 0.92, "HSE06": 0.99, "DD-PBE0": 0.98, "HISS": 0.89, "HSE06, relaxed": 1.0}, "barrier_eV": {"r²SCAN": 1.22, "HSE06": 1.32, "DD-PBE0": 1.31, "HISS": 1.23, "HSE06, relaxed": 1.32}, "barrier's_range_across_methods": {"eV": 0.1, "percent_of_their_mean": 8}, "zero-point_change_eV": 0.05, "rates": {"100 °C": {"prefactor_THz": 0.031, "log10_of_the_rate_per_second": {"r²SCAN": -6.0, "HSE06": -7.3, "DD-PBE0": -7.2, "HISS": -6.2, "HSE06, relaxed": -7.4}, "range_in_decades": 1.4}, "250 °C": {"prefactor_THz": 0.037, "log10_of_the_rate_per_second": {"r²SCAN": -1.2, "HSE06": -2.1, "DD-PBE0": -2.0, "HISS": -1.3, "HSE06, relaxed": -2.2}, "range_in_decades": 1.0}, "400 °C": {"prefactor_THz": 0.04, "log10_of_the_rate_per_second": {"r²SCAN": 1.5, "HSE06": 0.7, "DD-PBE0": 0.8, "HISS": 1.4, "HSE06, relaxed": 0.7}, "range_in_decades": 0.8}}}]}, {"charge": "0", "start": {"vacant_O_site_in_the_perfect_film": {"its_metals_(and_how_many_O_each_has)": "Zn at 2.00 Å (4 O), Sn at 2.04 Å (5 O), Sn at 2.07 Å (5 O)", "Bader_charge_e": -1.29, "electron's_potential_energy_over_the_mean_at_O_eV": -0.26}}, "search": "11 relaxations at neighbouring places, 23 NEBs and 26 saddles", "ionising": "It can give electrons to the conduction band. In r²SCAN the lowest such way found has its top 0.67 eV over the start. That is only an upper bound, and has no rate, since the band lies well over its true edge at this k-point. That way is lower than any hop that was found at this charge, so in r²SCAN it would probably ionise first.", "hops": [{"hop": "the vacancy moves", "saddles_on_the_way": 3, "film's_change": {"furthest_move": "O by 2.22 Å", "move_over_0.5_Å": "12 O, 2 Sn and 6 Zn", "bonds_broken": "3 Sn–O and 10 Zn–O", "bonds_made": "2 Sn–O and 8 Zn–O"}, "saddle": {"its_unstable_mode_moves_most": "O", "moving_O's_metals": "Zn at 1.98 Å (4 O), Sn at 2.02 Å (3 O), Zn at 2.24 Å (5 O), Sn at 2.57 Å (5 O)", "atoms_within_3.5_Å_of_the_moving_O_xyz": "O 0.00 0.00 0.00; Zn -1.94 -0.19 -0.36; Sn 1.26 0.34 1.54; Zn 0.74 -1.07 -1.82; O -1.03 -0.06 -2.27; O 2.31 -0.11 -1.01; Sn 1.51 1.82 -0.98; O -2.29 -1.01 1.55; O -0.23 2.82 -0.83; O -0.08 0.37 3.04; O 0.75 -3.09 0.33; Zn -1.55 2.91 0.55; O 2.13 -1.36 2.21; Zn -1.31 -3.22 0.28", "imaginary_wavenumber_cm⁻¹": 105}, "end": {"trapped_electrons": {"of_the_highest_filled_level": "Sn with 3 O has 12% (and gains 0.97 e), Zn with 3 O has 6% (and gains 0.18 e)", "closest_of_those_metals": "Sn–Zn at 2.73 Å, against 3.75 in the perfect film"}, "metals_about_the_emptied_site": "SnZn3"}, "end_over_the_start_eV": {"r²SCAN": 1.09, "HSE06": 1.07, "DD-PBE0": 1.07, "HISS": 1.11, "HSE06, relaxed": 1.05}, "barrier_eV": {"r²SCAN": 1.5, "HSE06": 1.44, "DD-PBE0": 1.44, "HISS": 1.44, "HSE06, relaxed": 1.42}, "barrier's_range_across_methods": {"eV": 0.08, "percent_of_their_mean": 5}, "zero-point_change_eV": 0.0, "rates": {"100 °C": {"prefactor_THz": 120.0, "log10_of_the_rate_per_second": {"r²SCAN": -6.2, "HSE06": -5.3, "DD-PBE0": -5.4, "HISS": -5.4, "HSE06, relaxed": -5.1}, "range_in_decades": 1.0}, "250 °C": {"prefactor_THz": 140.0, "log10_of_the_rate_per_second": {"r²SCAN": -0.3, "HSE06": 0.3, "DD-PBE0": 0.3, "HISS": 0.3, "HSE06, relaxed": 0.5}, "range_in_decades": 0.7}, "400 °C": {"prefactor_THz": 150.0, "log10_of_the_rate_per_second": {"r²SCAN": 3.0, "HSE06": 3.4, "DD-PBE0": 3.4, "HISS": 3.4, "HSE06, relaxed": 3.5}, "range_in_decades": 0.6}}}], "notes": ["The search went on past any minimum in which its electrons stayed on the same two metals, or in the same lone pair of a Sn, Sb or Ge, and counted that as its own site."]}], "note_on_the_runs": "A run of rough relaxations has up to four, with the time of all and the steps of the longest.", "run_times": ["rough r²SCAN relaxations of a search, in our DFT code, 28 runs (153 atoms): 179 to 2,761 s each on 4 vCPUs (AMD EPYC, AMD EPYC 9755, Intel Xeon).", "rough r²SCAN bands, with their saddles and descents, in our DFT code, 203 runs (153 atoms): 121 to 5,148 s each on 4 vCPUs (AMD EPYC, AMD EPYC 9755, Intel Xeon).", "r²SCAN saddle search and single point, in our DFT code, 4 runs (153 atoms): 216 to 489 s each on 8 vCPUs (AMD EPYC, Intel Xeon).", "single points in HSE06, DD-PBE0, HISS, with the search for lower states, in our DFT code, 8 runs (153 atoms): 35 to 46 s each on one H100.", "HSE06 saddle search and single point, in our DFT code, 4 runs (153 atoms): 25 to 30 s each on one H100.", "r²SCAN relaxation and single point, in our DFT code, 5 runs (153 atoms): 170 to 230 s each on 8 vCPUs (AMD EPYC, Intel Xeon 6975P-C).", "HSE06 relaxation and single point, in our DFT code, 4 runs (153 atoms): 20 to 26 s each on one H100.", "the whole cell's rough r²SCAN force constants, by finite differences, in our DFT code, 6 runs (153 atoms): 135 to 169 s each on one H100."]}